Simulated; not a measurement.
{"formula": "HfPN3", "space_group": "C2/c", "property": "effective masses", "method": {"name": "r²SCAN without spin–orbit coupling or phonons, as the bare bands' conductivity masses, averaged over each edge's carriers at 300 K", "program": "The DFT code and BoltzTraP2 26.3.1", "known_error": "In our tests against HSE06 with spin–orbit coupling, r²SCAN's mean masses were 8% off for the electrons of 12 semiconductors and 13% off for the holes of nine, which were mostly too light."}, "notes": ["A carrier's mass is the harmonic mean over directions.", "The distance to the next band is the least at one k-point, among the states within 0.1 eV of the edge.", "Coordinates of k are in the reciprocal axes of the conventional cell.", "The remaining notes are on the crystal's structure and ground state.", "The gap in r²SCAN is typically 20 to 30% too narrow, by our tests."], "caution": "The crystal's structure or ground state is in some doubt; see the notes after the results.", "structure": {"cell": {"a": 9.774, "b": 8.764, "c": 5.234, "beta": 105.22}, "sites": [["Hf", "4e", 0, 0.1021, 0.25], ["Hf", "4e", 0, 0.6748, 0.25], ["P", "8f", 0.2095, 0.4068, 0.2553], ["N", "8f", 0.1202, 0.1048, 0.6546], ["N", "8f", 0.1282, 0.2561, 0.1327], ["N", "8f", 0.1428, 0.4677, 0.5044]], "relaxed_in": "r²SCAN", "starting_structure": "a guess, made by putting other elements into another crystal's structure, and relaxing or resizing it with learned potentials"}, "values": {"electron_mass_mₑ": 0.91, "electron_masses_by_direction_mₑ": {"at 24° from [101]": 0.56, "at 11° from [10−1]": 1.0, "along b": 2.0}, "electron_density_of_states_mass_mₑ": 2.0, "effective_density_of_conduction_states_at_300_K_per_cm3": 7.1e+19, "conduction_bottom_at": "near k = (0.16, 0, −0.41)", "distance_to_the_next_conduction_band_eV": 0.23, "hole_mass_mₑ": 1.4, "hole_masses_by_direction_mₑ": {"at 17° from c": 0.74, "along b": 1.7, "at 17° from the normal to the bc plane": 4.5}, "hole_density_of_states_mass_mₑ": 1.7, "effective_density_of_valence_states_at_300_K_per_cm3": 5.5e+19, "valence_top_at": "zone-boundary point k = (1, 0, 0)", "distance_to_the_next_valence_band_eV": 0.13}, "ground_state": {"method": "r²SCAN", "program": "dft", "energy_above_hull_meV_per_atom": 0, "magnetic_order": "none"}, "notes_on_the_results": {"notes": ["The remaining notes are on the crystal's structure and ground state.", "Started from a learned potential's guess instead, DFT relaxes the crystal into another form, with space group C2/c and 11.52 Å³ per atom, which is 8 meV per atom lower, and which the energy above the hull doesn't count."]}, "run_times": {"this_property": ["r²SCAN single point with band energies, 5 runs (20 atoms, 48 k-points): from 10 s (bands at 89 k-points) to 20 s (bands at 253 k-points) on 16 vCPUs (AMD EPYC), summing to 81 s.", "r²SCAN single point with band energies (20 atoms, 48 k-points, bands at 1 k-point): 13 s on 4 vCPUs (AMD EPYC).", "BoltzTraP2, band interpolation and Boltzmann transport (20 atoms, 5 bands, 597 irreducible k-points): 8 s on 4 vCPUs (AMD EPYC).", "Together these used 23 vCPU-minutes."]}}